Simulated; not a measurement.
{"property": "local vibrational modes of a defect", "host": "α-quartz SiO₂", "formula": "SiO2", "defect": "P on a site of Si paired with Sn on a site of Si", "symbol": "P_Si–Sn_Si", "charge": "+1", "space_group_of_the_host": "P3_221", "series": ["Local modes of P on a site of Si paired with another defect, in α-quartz SiO₂", "Local modes of P_Si–Sn_Si in α-quartz SiO₂, by charge", "Local modes of P_Si–Sn_Si(+1) across hosts"], "method": "Every value is calculated by DFT, and not measured, in the plane-wave PAW program VASP 6.6.1, and is in the meta-GGA r²SCAN unless it's under another method's name. The cell has 72 sites, on the lattice of r²SCAN in our DFT code, with one mean-value k-point, a cutoff of 500 eV and the PAW files O_GW_new, P_GW, Si and Sn_d. Its charge has a uniform background, and its forces no correction for that. Each run began with a rough one in PBEsol, from neutral atoms, whose mismatch in charge can set off a BRMIX warning there. The form and spin that it starts from were the lowest at this charge in HSE06, in a search of many sites, shapes and spins in our DFT code, on an earlier build, in which this charge is stable for some Fermi levels. That leaves out states whose carrier spreads into the host's bands. Such a search misses a lower form in about 4% of cases. r²SCAN relaxed that start, and moved the light atom (P#1) by ±0.02 Å along three axes. The other force constants began as the perfect supercell's in r²SCAN, with guessed springs for new bonds. Those that a local mode needs were then calculated, by further moves along it, until at least 95% of it lay along calculated moves. That analysis is by our own code. To compare methods, the screened hybrid HSE06 and the GGAs PBEsol and RPBE were each set to relax the defect in that cell, and to move one light atom there along its stiffest axis. All keep that one lattice. Each method's own would change its values. There is no dispersion term, spin–orbit coupling, temperature or zero-point expansion of the lattice.", "lab_check": "For modes of heavier atoms, r²SCAN passed a check against 45 measured lines in semiconductors, with none in an oxide. It found no mode for one. Its harmonic values of the rest were 2.0% off on average and 9% at worst, and its changes between defects in one host were 8% off, with the right sign in 269 of the 270 that were over 3%. HSE06 was about 2% off, and PBEsol and RPBE 3 to 4% too low. Over both H and heavier atoms, 45 isotope shifts were 4.6% off. Most of the measured lines were read in abstracts, reviews and tables, and no mode in a gap of the host's bands was among them.", "known_error": "In 95 defects in oxides, nitrides and other crystals with wide gaps, a cell of about twice this size changed local modes by 0.5% on average and 2.6% at most, but for one that relaxed otherwise. A 2×2×2 k-mesh changed those of about 120 defects by 0.2% on average and 3% at most. Harder PAW files at 950 eV changed 115 defects' modes by 0.5% on average and 7% at most. Moving every atom changed three defects' by at most 0.2%. A mode near a band's edge can count as local in one cell and not in another, and one can be missed if it's weakly localised, above all in a gap, or if it lies mostly on a displaced neighbour. Under 1,000 cm⁻¹ HSE06's values, which come from its forces, are now and then rough. ", "definitions": "A local mode here lies outside the perfect crystal's phonon bands (over 1% above their top, or in a gap and 2.5% clear of them), and has at least 30% of its kinetic energy on the light atoms and their neighbours. The defect's other atoms may have modes of their own, which are given apart, and only where they were calculated and lie over 2% above the bands. The point group is that of the atoms within about 3 Å of the defect, to 0.05 Å. Modes that it makes degenerate are given as one, at their mean, since the cell's shape and its k-points can split them, and can lower the point group too. Wavenumbers are harmonic unless they're called anharmonic, and are for each element's commonest isotope. Whether a mode shows in infrared absorption or Raman scattering isn't calculated. A light atom's force constants and own wavenumbers are with every other atom held, along its three principal axes, and aren't lines of a spectrum. Its quartiles are those of the wavenumbers among which its kinetic energy along that axis is shared once all atoms move. Inside the host's bands these are rough, since they rest mostly on the perfect crystal's force constants, and are no sharp lines. A small v is a vacancy.", "structure_in_r²SCAN": {"shape": "One P lies on a 4-fold site of Si, with 4 O at 1.52 to 1.54 Å. One Sn lies on a 4-fold site of Si, with 4 O at 1.90 to 1.98 Å. Those two atoms are 3.27 Å apart.", "point_group": "C1", "atoms_Å": {"P#1": "0.000 0.000 0.000", "O#2": "-0.060 -1.000 -1.148", "O#3": "1.427 0.177 0.538", "O#4": "-0.504 1.339 -0.563", "O#5": "-0.877 -0.498 1.160", "Sn#6": "1.068 -2.434 -1.903"}, "largest_force_left_eV/Å": 0.003}, "electrons_in_r²SCAN": {"net_spin_μB": 0, "least_gap_within_one_spin_at_the_k_point_eV": 5.06, "energies_of_other_net_spins_above_it_unrelaxed_eV": {"2 μB": 5.23}}, "top_of_the_host's_phonon_bands_in_r²SCAN": "1226 cm⁻¹, from the force constants of a perfect cell of 144 sites. Those lack the long-range field of the longest longitudinal optical waves, which may lie higher, or in a gap. Without that field a gap among the optical bands can also close, and a mode in it then isn't listed.", "local_modes": "In r²SCAN none was found about P#1, whose motion is shared among the host's own modes, or only weakly localised.", "light_atoms_in_r²SCAN": [{"atom": "P#1", "neighbours_Å": {"O#2": 1.523, "O#3": 1.536, "O#4": 1.537, "O#5": 1.538}, "principal_axes": [{"axis": "0.48 -0.12 0.87", "force_constant_eV/Å²": 68.7, "own_wavenumber_cm⁻¹": 776, "quartiles_cm⁻¹": [320, 700, 1110]}, {"axis": "-0.69 0.57 0.46", "force_constant_eV/Å²": 65.5, "own_wavenumber_cm⁻¹": 758, "quartiles_cm⁻¹": [420, 650, 1100]}, {"axis": "0.55 0.82 -0.18", "force_constant_eV/Å²": 62.2, "own_wavenumber_cm⁻¹": 739, "quartiles_cm⁻¹": [240, 750, 810]}]}], "own_wavenumber_of_P#1_along_its_stiffest_axis": {"by_method_cm⁻¹": {"r²SCAN": 776, "HSE06": 787, "PBEsol": 757, "RPBE": 746}, "methods'_range_as_%_of_their_mean": 5.3}, "bonds_by_method_Å": {"mean from P#1 to O#2, O#3, O#4 and O#5": {"r²SCAN": 1.533, "HSE06": 1.53, "PBEsol": 1.544, "RPBE": 1.553}}, "host_crystal": {"primitive_cell_Å": ["4.9192 0.0000 0.0000", "-2.4596 4.2602 0.0000", "0.0000 0.0000 5.4160"], "supercell_matrices": {"72 sites": [[-1, -2, -1], [1, 2, -1], [2, 0, -1]]}}, "run_times": ["r²SCAN relaxation, force constants and local modes, in VASP, in the small cell (72 atoms): 2,843 s on 16 vCPUs (AMD EPYC).", "HSE06 relaxation and displacements, in VASP, in the small cell (72 atoms): 2,044 s on 16 vCPUs (AMD EPYC).", "PBEsol relaxation and displacements, in VASP, in the small cell (72 atoms): 398 s on 16 vCPUs (AMD EPYC).", "RPBE relaxation and displacements, in VASP, in the small cell (72 atoms): 401 s on 16 vCPUs (AMD EPYC).", "r²SCAN single point at another spin, in VASP, in the small cell (72 atoms): 239 s on 16 vCPUs (AMD EPYC)."]}